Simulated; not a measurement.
{"material": "Pm-3m ScAl₃(100) on I4₁/amd ZrSiO₄(110)", "family": "metals on semiconductors and insulators", "design": {"substrate": "ZrSiO4", "film": "ScAl3", "fit": 1}, "method": "One abrupt interface between two stoichiometric slabs in vacuum, at 0 K, with the film strained to the substrate. Indices are on the axes of each space group's standard setting. Each crystal was relaxed beforehand in r²SCAN+rVV10 in VASP. The learned potential PET-MAD ranked its faces and endings, and with D3 chose the arrangement, and but for magnetic metals and some other magnets set the film's thinning and inner displacements and each slab's far face, which DFT holds as they are. r²SCAN+rVV10 in our DFT code (PAW, 480 eV, dipole correction) relaxed up to 6 Å on each side of the interface, and the same atoms of each slab alone, for up to three pairs of endings. The values are those of the pair with the highest work of separation less the cost of its two cuts, which is the potential's less what the bare slabs gain in DFT. Band edges are those of the unstrained bulk crystals in HSE06, plus any spin–orbit shift from r²SCAN in VASP, lined up by the atoms' potentials in each slab's middle, and followed to the interface along any field there.", "check_against_measurements": {"summary": "The barriers were compared with published measurements on 249 pairs, whatever face was measured and with a pair's two barriers related by its measured gap, and were 0.45 eV off for electrons and 0.53 for holes (root mean square), with the largest misses on wide gaps. Their differences between two substrates under one metal beat predicting none, though for electrons only narrowly without the gaps of over 5 eV, but those between two metals on one substrate didn't: they were 0.44 eV off against 0.38, though 70% of those measured at 0.2 eV or more had the right sign. The works were compared with those of 62 pairs, mostly from liquid drops on ceramics or glass and then raised by 28% (the median by which the solid metals' calculated surface energies exceed their liquids' measured surface tensions), and were 0.76 J/m² too high on average, most of all on nitrides, SiC and diamond, and their differences were worse than predicting none (1.04 against 0.54 J/m²). The dipole is unchecked. Where two metals' barriers were calculated to differ by 0.65 eV or more, the measured difference was typically a third of that, so a ranking of metals is the calculation's, and may not hold in real contacts. The 25 electron barriers that were calculated at 0.6 eV or less, with 1.5 eV or more for holes, were 0.5 eV too low on average. About a fifth of the library was added after this comparison: most of its magnets, ordered alloys and semimetals, every crystal of over 24 atoms, and those with Pr, Nd or a noble gas. Eleven electron barriers with those metals, seven of them Cr's, were then 0.77 eV off, or 0.43 without Cr on BN, which was 2.2 eV too low. Three more were stopped unfinished.", "properties": {"electron barrier": {"bar": "missed, with an error in a change of substrate of 0.63 eV, against a bar of 0.40 and 1.31 for predicting no change", "least_change_taken_as_resolved": "0.65 eV"}, "hole barrier": {"bar": "missed, with an error in a change of substrate of 0.80 eV, against a bar of 0.40 and 1.71 for predicting no change", "least_change_taken_as_resolved": "0.8 eV"}}, "failed": {"a barrier's change between two metals on one substrate": "an error of 0.44 eV, against a bar of 0.40 and 0.38 for predicting no change", "work of separation": "an error in a change of 1.04 J/m², against a bar of 0.45 and 0.54 for predicting no change"}}, "known_limit": "Against measurements of liquid metals on crystals with a gap, this method's works of separation did worse than predicting no change. They are those of ideal, clean faces, and can be many times the measured ones, above all on diamond, SiC and nitrides.", "warnings": ["Nothing tests how far the two crystals would react in time, or whether this interface could be grown. Other faces, endings or oxygen contents can give very different values."], "substrate": {"formula": "ZrSiO4", "space_group": "I4_1/amd", "lattice_lengths_A": [6.605, 6.605, 5.99], "face": "(110)", "cells_in_the_ending": 1, "outer_planes_before_relaxing": "O₂, ZrSi at 0.9 Å, O₂ at 1.7 Å, O₂ at 2.3 Å", "on_the_relaxed_bare_face": "each element's outermost atom lies at a depth of 0.0 Å for O, 0.8 Å for Si and 1.0 Å for Zr", "hse06_gap_eV": 6.49, "r2scan_rvv10_gap_without_spin_orbit_coupling_eV": 5.27, "spin_orbit_coupling_included": true, "bare_ionisation_energy_eV": 9.27, "bare_electron_affinity_eV": 2.78}, "film": {"formula": "ScAl3", "space_group": "Pm-3m", "lattice_lengths_A": [4.079, 4.079, 4.079], "face": "(100)", "cells_in_the_ending": 1, "outer_planes_before_relaxing": "Al₂, ScAl at 2.0 Å", "on_the_relaxed_bare_face": "each element's outermost atom lies at a depth of 0.0 Å for Al and 2.1 Å for Sc", "note": "The lattice lengths are the unstrained crystal's, and the bare levels the strained film's.", "bare_work_function_eV": 4.5}, "fit": "5 cells of ScAl₃(100) on 3 of ZrSiO₄(110), with [011] along [001], in 83.9 Å² and 204 atoms; the film is strained by +3.8% and −2.9% in the plane and −0.2% along its normal", "values": {"electron_barrier_eV": 1.48, "hole_barrier_eV": 5.01, "work_of_separation_J_per_m2": 1.29, "shortest_distance_across_A": 1.82, "interface_dipole_eV": 0.24}, "standard_errors": {}, "definitions": {"electron_barrier_eV": "The substrate's conduction edge less the Fermi level.", "hole_barrier_eV": "The Fermi level less the substrate's valence edge.", "work_of_separation_J_per_m2": "The energy to part the interface into two relaxed slabs, with the film still strained.", "shortest_distance_across_A": "The shortest distance between an atom of the substrate and one of the film.", "interface_dipole_eV": "How far joining raises the film's levels against the substrate's, from where a common vacuum level puts them."}, "search": ["the learned potential PET-MAD, with D3's dispersion, relaxed 32 placings of 2 pairs of endings, and has a work of separation of 1.55 J/m² for this one", "ZrSiO₄ ends, before relaxing and in one cell of its face, in O₂, ZrSi at 0.9 Å, O₂ at 1.7 Å, O₂ at 2.3 Å", "ScAl₃ ends, before relaxing and in one cell of its face, in Al₂, ScAl at 2.0 Å"], "other_endings": ["in the same DFT with ScAl₃ ending in ScAl, Al₂ at 2.0 Å, which ranks 0.08 J/m² behind: electron barrier 1.40 eV, hole barrier 5.09 eV, dipole −0.37 eV and work of separation 1.16 J/m², with a bare work function of 3.81 eV for ScAl₃ and Al–O nearest across (its joined cell's furthest atom, of O, moved 0.37 Å)"], "bonding": "shortest distance across 1.82 Å (Al–O, the film's atom first); contacts within 1.17 times their covalent radii and 0.7 Å of both atoms' shortest: Al–O 7.1 per nm² at 1.82–1.95 Å, Al–Zr 4.8 per nm² at 3.06–3.19 Å", "structure": {"cell_A": [[3.233, 5.042, 0.0], [-13.412, 5.042, 0.0], [0.0, 0.0, 43.2]], "symbols": "O O Zr Si O O O O Zr Si O O O O Zr Si O O O O Zr Si O O O O Zr Si O O O O Zr Si O O O O Zr Si O O O O Zr Si O O O O Zr Si O O O O Zr Si O O O O Zr Si O O O O Zr Si O O O O Zr Si O O O O Zr Si O O O O Zr Si O O O O Zr Si O O O O Zr Si O O O O Zr Si O O O O Zr Si O O O O Zr Si O O O O Zr Si O O O O Zr Si O O O O Zr Si O O O O Zr Si O O Sc Al Al Al Sc Al Al Al Sc Al Al Al Sc Al Al Al Sc Al Al Al Sc Al Al Al Sc Al Al Al Sc Al Al Al Sc Al Al Al Sc Al Al Al Sc Al Al Al Sc Al Al Al Sc Al Al Al Sc Al Al Al Sc Al Al Al", "substrate_atoms": 144, "positions_from_the_learned_potential_A": [[-3.67, 6.14, 6.58], [-8.81, 8.98, 6.57], [-10.64, 5.04, 7.61], [-9.02, 7.56, 7.37], [-4.83, 7.28, 8.31], [-7.68, 7.86, 8.33], [-6.54, 5.46, 9.01], [-9.19, 4.63, 9.02], [-6.25, 7.56, 9.84], [-0.0, 0.0, 9.87], [-8.0, 6.4, 10.73], [-7.72, 3.68, 10.73], [-7.27, 8.72, 11.33], [-5.23, 6.41, 11.32], [-9.02, 7.56, 12.19], [-10.64, 5.04, 12.19], [-11.94, 4.6, 13.05], [-3.79, 5.48, 13.05], [-4.94, 8.0, 13.67], [-7.55, 7.12, 13.67], [-13.41, 5.04, 14.53], [-6.25, 7.56, 14.53], [-9.63, 3.89, 15.39], [-6.1, 6.2, 15.39], [-3.33, 6.2, 16.0], [-9.17, 8.93, 16.0], [-5.09, 5.04, 16.86], [-9.02, 7.56, 16.86], [-4.78, 7.12, 17.72], [-7.72, 8.0, 17.72], [-6.56, 5.48, 18.34], [-9.17, 4.6, 18.34], [-6.25, 7.56, 19.2], [-13.41, 5.04, 19.2], [-8.01, 6.4, 20.09], [-7.73, 3.69, 20.09], [-7.25, 8.71, 20.71], [-5.24, 6.41, 20.69], [-9.02, 7.57, 21.52], [-10.64, 5.04, 21.55], [-11.91, 4.57, 22.44], [-3.79, 5.49, 22.41], [-4.91, 7.94, 23.03], [-7.54, 7.08, 23.08], [-7.89, 5.0, 23.79], [-6.21, 7.5, 23.91], [-9.52, 3.85, 24.75], [-6.14, 6.16, 24.89], [-9.22, 6.14, 6.58], [-0.95, 3.94, 6.57], [0.46, 5.04, 7.61], [-1.16, 2.52, 7.37], [-10.37, 7.28, 8.31], [0.18, 2.82, 8.33], [-12.09, 5.46, 9.01], [1.9, 4.63, 9.02], [1.62, 2.52, 9.84], [-2.32, 5.04, 9.87], [-0.14, 1.36, 10.73], [-10.04, 8.72, 10.73], [0.6, 3.68, 11.33], [-10.78, 6.41, 11.32], [-1.16, 2.52, 12.19], [0.46, 5.04, 12.19], [-0.85, 4.6, 13.05], [-9.33, 5.48, 13.05], [-10.49, 8.0, 13.67], [0.31, 2.08, 13.67], [-2.32, 5.04, 14.53], [1.62, 2.52, 14.53], [1.47, 3.89, 15.39], [-11.65, 6.2, 15.39], [-8.88, 6.2, 16.0], [-1.3, 3.89, 16.0], [-10.64, 5.04, 16.86], [-1.16, 2.52, 16.86], [-10.33, 7.12, 17.72], [0.15, 2.96, 17.72], [-12.11, 5.48, 18.34], [1.93, 4.6, 18.34], [1.62, 2.52, 19.2], [-2.32, 5.04, 19.2], [-0.15, 1.36, 20.1], [-10.03, 8.72, 20.08], [0.6, 3.67, 20.73], [-10.78, 6.41, 20.71], [-1.16, 2.52, 21.55], [0.46, 5.05, 21.58], [-0.83, 4.6, 22.47], [-9.34, 5.47, 22.44], [-10.47, 8.03, 23.02], [0.31, 2.05, 23.06], [-10.16, 10.07, 23.85], [-11.77, 7.54, 23.88], [1.39, 3.91, 24.68], [-11.46, 6.12, 24.63], [-1.35, 1.09, 6.58], [-6.5, 3.94, 6.57], [-5.09, 5.04, 7.61], [-3.47, 7.56, 7.37], [-2.51, 2.24, 8.31], [-5.36, 2.82, 8.33], [-0.99, 5.46, 9.01], [-3.65, 4.63, 9.02], [-3.93, 2.52, 9.84], [-7.87, 5.04, 9.87], [-2.45, 6.4, 10.73], [-2.18, 3.68, 10.73], [-4.95, 3.68, 11.33], [-2.91, 1.36, 11.32], [-3.47, 7.56, 12.19], [-5.09, 5.04, 12.19], [-6.39, 4.6, 13.05], [1.76, 5.48, 13.05], [-2.63, 2.96, 13.67], [-5.24, 2.08, 13.67], [-7.86, 5.04, 14.53], [-3.93, 2.52, 14.53], [-4.08, 3.89, 15.39], [-0.55, 6.2, 15.39], [-1.01, 1.15, 16.0], [-6.85, 3.89, 16.0], [0.46, 5.04, 16.86], [-6.71, 2.52, 16.86], [-2.46, 2.08, 17.72], [-5.4, 2.96, 17.72], [-1.01, 5.48, 18.34], [-3.62, 4.6, 18.34], [-3.93, 2.52, 19.2], [-7.86, 5.04, 19.2], [-2.46, 6.4, 20.08], [-2.18, 3.69, 20.1], [-4.95, 3.68, 20.68], [-2.93, 1.38, 20.73], [-3.47, 7.55, 21.49], [-5.09, 5.04, 21.54], [-6.35, 4.59, 22.46], [1.73, 5.51, 22.47], [-2.64, 3.02, 23.09], [-5.26, 2.11, 23.0], [-2.32, 5.09, 23.84], [-4.0, 2.62, 23.89], [-4.21, 4.03, 24.7], [-0.65, 6.29, 24.77], [-11.63, 7.49, 36.61], [-10.02, 10.02, 36.63], [-9.64, 8.0, 34.61], [1.41, 4.47, 34.61], [-11.63, 7.49, 32.55], [-10.02, 10.01, 32.55], [-9.63, 8.0, 30.55], [1.41, 4.46, 30.54], [-11.62, 7.48, 28.57], [-10.02, 10.0, 28.51], [-9.49, 8.16, 26.44], [1.5, 4.33, 26.46], [-2.94, 5.48, 36.61], [-4.55, 2.96, 36.63], [-0.95, 5.98, 34.61], [-3.31, 7.49, 34.61], [-2.94, 5.47, 32.55], [-4.56, 2.95, 32.55], [-0.97, 5.99, 30.5], [-3.31, 7.49, 30.49], [-2.97, 5.49, 28.44], [-4.54, 2.97, 28.27], [-0.84, 5.93, 26.53], [-3.39, 7.46, 26.37], [-2.2, 1.44, 36.61], [-0.58, 3.96, 36.63], [-0.21, 1.95, 34.61], [-2.57, 3.46, 34.61], [-2.2, 1.44, 32.55], [-0.58, 3.96, 32.55], [-0.22, 1.96, 30.55], [-2.59, 3.47, 30.52], [-2.22, 1.42, 28.57], [-0.56, 3.93, 28.53], [-0.39, 1.72, 26.51], [-2.25, 3.55, 26.5], [-7.66, 8.5, 36.61], [-9.27, 5.98, 36.63], [-8.9, 3.97, 34.61], [-11.26, 5.48, 34.61], [-7.66, 8.5, 32.55], [-9.27, 5.98, 32.55], [-8.89, 3.94, 30.5], [-11.26, 5.47, 30.53], [-7.65, 8.53, 28.53], [-9.29, 6.01, 28.52], [-9.0, 4.12, 26.5], [-11.41, 5.63, 26.41], [-6.91, 4.47, 36.61], [-5.3, 6.99, 36.63], [-4.93, 4.98, 34.61], [-7.29, 6.48, 34.61], [-6.92, 4.47, 32.55], [-5.3, 6.99, 32.55], [-4.93, 4.97, 30.47], [-7.27, 6.47, 30.51], [-6.9, 4.44, 28.43], [-5.33, 6.99, 28.32], [-4.96, 5.0, 26.12], [-7.49, 6.41, 26.46]], "relaxed_positions_A": [[-3.67, 6.14, 6.58], [-8.81, 8.98, 6.57], [-10.64, 5.04, 7.61], [-9.02, 7.56, 7.37], [-4.83, 7.28, 8.31], [-7.68, 7.86, 8.33], [-6.54, 5.46, 9.01], [-9.19, 4.63, 9.02], [-6.25, 7.56, 9.84], [-0.0, 0.0, 9.87], [-8.0, 6.4, 10.73], [-7.72, 3.68, 10.73], [-7.27, 8.72, 11.33], [-5.23, 6.41, 11.32], [-9.02, 7.56, 12.19], [-10.64, 5.04, 12.19], [-11.94, 4.6, 13.05], [-3.79, 5.48, 13.05], [-4.94, 8.0, 13.67], [-7.55, 7.12, 13.67], [-13.41, 5.04, 14.53], [-6.25, 7.56, 14.53], [-9.63, 3.89, 15.39], [-6.1, 6.2, 15.39], [-3.33, 6.2, 16.0], [-9.17, 8.93, 16.0], [-5.09, 5.04, 16.86], [-9.02, 7.56, 16.86], [-4.78, 7.12, 17.72], [-7.72, 8.0, 17.72], [-6.56, 5.48, 18.34], [-9.17, 4.6, 18.34], [-6.25, 7.56, 19.2], [-13.41, 5.04, 19.2], [-8.01, 6.41, 20.07], [-7.71, 3.67, 20.05], [-7.23, 8.71, 20.68], [-5.24, 6.4, 20.64], [-9.01, 7.57, 21.55], [-10.62, 5.04, 21.54], [-11.9, 4.56, 22.41], [-3.79, 5.5, 22.38], [-4.93, 7.95, 22.94], [-7.52, 7.07, 23.07], [-7.86, 4.98, 23.82], [-6.16, 7.45, 23.88], [-9.45, 3.78, 24.76], [-6.03, 6.07, 24.76], [-9.22, 6.14, 6.58], [-0.95, 3.94, 6.57], [0.46, 5.04, 7.61], [-1.16, 2.52, 7.37], [-10.37, 7.28, 8.31], [0.18, 2.82, 8.33], [-12.09, 5.46, 9.01], [1.9, 4.63, 9.02], [1.62, 2.52, 9.84], [-2.32, 5.04, 9.87], [-0.14, 1.36, 10.73], [-10.04, 8.72, 10.73], [0.6, 3.68, 11.33], [-10.78, 6.41, 11.32], [-1.16, 2.52, 12.19], [0.46, 5.04, 12.19], [-0.85, 4.6, 13.05], [-9.33, 5.48, 13.05], [-10.49, 8.0, 13.67], [0.31, 2.08, 13.67], [-2.32, 5.04, 14.53], [1.62, 2.52, 14.53], [1.47, 3.89, 15.39], [-11.65, 6.2, 15.39], [-8.88, 6.2, 16.0], [-1.3, 3.89, 16.0], [-10.64, 5.04, 16.86], [-1.16, 2.52, 16.86], [-10.33, 7.12, 17.72], [0.15, 2.96, 17.72], [-12.11, 5.48, 18.34], [1.93, 4.6, 18.34], [1.62, 2.52, 19.2], [-2.32, 5.04, 19.2], [-0.15, 1.37, 20.06], [-10.02, 8.71, 20.06], [0.61, 3.68, 20.7], [-10.78, 6.4, 20.68], [-1.16, 2.52, 21.57], [0.45, 5.05, 21.56], [-0.85, 4.61, 22.43], [-9.32, 5.48, 22.41], [-10.49, 8.02, 22.99], [0.33, 2.06, 23.01], [-10.16, 10.08, 23.86], [-11.77, 7.55, 23.87], [1.38, 3.93, 24.64], [-11.48, 6.12, 24.61], [-1.35, 1.09, 6.58], [-6.5, 3.94, 6.57], [-5.09, 5.04, 7.61], [-3.47, 7.56, 7.37], [-2.51, 2.24, 8.31], [-5.36, 2.82, 8.33], [-0.99, 5.46, 9.01], [-3.65, 4.63, 9.02], [-3.93, 2.52, 9.84], [-7.87, 5.04, 9.87], [-2.45, 6.4, 10.73], [-2.18, 3.68, 10.73], [-4.95, 3.68, 11.33], [-2.91, 1.36, 11.32], [-3.47, 7.56, 12.19], [-5.09, 5.04, 12.19], [-6.39, 4.6, 13.05], [1.76, 5.48, 13.05], [-2.63, 2.96, 13.67], [-5.24, 2.08, 13.67], [-7.86, 5.04, 14.53], [-3.93, 2.52, 14.53], [-4.08, 3.89, 15.39], [-0.55, 6.2, 15.39], [-1.01, 1.15, 16.0], [-6.85, 3.89, 16.0], [0.46, 5.04, 16.86], [-6.71, 2.52, 16.86], [-2.46, 2.08, 17.72], [-5.4, 2.96, 17.72], [-1.01, 5.48, 18.34], [-3.62, 4.6, 18.34], [-3.93, 2.52, 19.2], [-7.86, 5.04, 19.2], [-2.46, 6.41, 20.04], [-2.17, 3.68, 20.07], [-4.94, 3.69, 20.64], [-2.94, 1.38, 20.69], [-3.46, 7.56, 21.49], [-5.08, 5.04, 21.51], [-6.36, 4.59, 22.4], [1.74, 5.53, 22.42], [-2.65, 3.01, 23.07], [-5.23, 2.12, 22.94], [-2.32, 5.11, 23.85], [-4.01, 2.63, 23.88], [-4.19, 4.04, 24.7], [-0.69, 6.31, 24.77], [-11.69, 7.51, 36.62], [-10.08, 10.04, 36.64], [-9.7, 8.02, 34.62], [1.35, 4.49, 34.62], [-11.69, 7.51, 32.55], [-10.08, 10.03, 32.55], [-9.7, 8.01, 30.54], [1.36, 4.48, 30.54], [-11.69, 7.51, 28.53], [-10.08, 10.03, 28.5], [-9.54, 8.27, 26.41], [1.39, 4.32, 26.44], [-3.0, 5.5, 36.62], [-4.62, 2.98, 36.64], [-1.01, 6.0, 34.62], [-3.37, 7.51, 34.62], [-3.0, 5.49, 32.55], [-4.62, 2.97, 32.55], [-1.03, 6.02, 30.5], [-3.37, 7.51, 30.48], [-3.02, 5.52, 28.44], [-4.59, 2.99, 28.27], [-0.89, 5.92, 26.53], [-3.42, 7.49, 26.33], [-2.26, 1.46, 36.62], [-0.64, 3.98, 36.64], [-0.27, 1.97, 34.62], [-2.63, 3.48, 34.62], [-2.26, 1.46, 32.55], [-0.64, 3.98, 32.55], [-0.27, 1.96, 30.54], [-2.65, 3.49, 30.52], [-2.26, 1.44, 28.54], [-0.63, 3.95, 28.58], [-0.46, 1.7, 26.44], [-2.28, 3.59, 26.55], [-7.72, 8.52, 36.62], [-9.33, 6.0, 36.64], [-8.96, 3.99, 34.62], [-11.32, 5.5, 34.62], [-7.72, 8.52, 32.55], [-9.34, 6.0, 32.55], [-8.95, 3.96, 30.5], [-11.33, 5.5, 30.53], [-7.72, 8.55, 28.52], [-9.35, 6.03, 28.57], [-9.1, 4.1, 26.53], [-11.39, 5.68, 26.4], [-6.97, 4.49, 36.62], [-5.36, 7.01, 36.64], [-4.99, 5.0, 34.62], [-7.35, 6.5, 34.62], [-6.98, 4.49, 32.55], [-5.36, 7.01, 32.55], [-4.99, 4.99, 30.47], [-7.32, 6.5, 30.51], [-6.97, 4.47, 28.43], [-5.4, 7.0, 28.29], [-5.03, 5.04, 26.08], [-7.68, 6.4, 26.53]], "largest_force_eV_per_A": 0.069}, "run_times": ["structure search with the learned potential PET-MAD and D3 (204 atoms): 547 s on 16 vCPUs (AMD EPYC).", "r²SCAN+rVV10 potentials and edges of a bulk crystal in our DFT code (12 atoms): 5 s on 16 vCPUs (AMD EPYC).", "HSE06 band edges of a bulk crystal in our DFT code (12 atoms): 9 s on 16 vCPUs (AMD EPYC).", "r²SCAN+rVV10 relaxation of a slab in our DFT code, 5 runs (60 to 204 atoms): 73 to 948 s each on 16 vCPUs (Intel Xeon).", "r²SCAN+rVV10 single point of a slab in our DFT code, 5 runs (60 to 204 atoms): 28 to 595 s each on 16 vCPUs (AMD EPYC, Intel Xeon)."]}